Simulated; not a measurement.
{"material": "F-43m CdS(110) on P-3m1 TiS₂(0001)", "family": "junctions of semiconductors and insulators", "design": {"substrate": "TiS2", "film": "CdS F-43m", "fit": 1}, "method": "One abrupt interface between two stoichiometric slabs in vacuum, at 0 K, with the film strained to the substrate. Indices are on the axes of each space group's standard setting. Each crystal was relaxed beforehand in r²SCAN+rVV10 in VASP. The learned potential PET-MAD ranked its faces and endings, and with D3 chose the arrangement, and but for magnetic metals and some other magnets set the film's thinning and inner displacements and each slab's far face, which DFT holds as they are. r²SCAN+rVV10 in our DFT code (PAW, 480 eV, dipole correction) relaxed up to 6 Å on each side of the interface, and the same atoms of each slab alone, for up to three pairs of endings. The values are those of the pair with the highest work of separation less the cost of its two cuts, which is the potential's less what the bare slabs gain in DFT. Band edges are those of the unstrained bulk crystals in HSE06, plus any spin–orbit shift from r²SCAN in VASP, lined up by the atoms' potentials in each slab's middle, and followed to the interface along any field there.", "check_against_measurements": {"summary": "The valence offsets were compared with published measurements on 103 pairs, whatever face was measured, and the conduction offsets on 40, many of them derived from measured gaps. They were 0.91 and 0.93 eV off (root mean square). Half of the valence offsets were within 0.38 eV, but 19 missed by over 1 eV, and the worst by 3.9 eV. Sorted afterwards, those with a face that is said to be made neutral by a partly filled plane, or with a warning of a field, did no better than predicting no change, and those with a gap of over 6 eV were about 1.2 eV off. The work and the dipole are unchecked. About a fifth of the library was added after this comparison: most of its magnets, ordered alloys and semimetals, every crystal of over 24 atoms, and those with Pr, Nd or a noble gas.", "properties": {"valence offset": {"bar": "missed, with a mean error in a change of 0.92 eV, against a bar of 0.35 and 1.76 for predicting no change", "least_change_taken_as_resolved": "0.95 eV"}, "conduction offset": {"bar": "missed, with a mean error in a change of 0.70 eV, against a bar of 0.35 and 1.42 for predicting no change", "least_change_taken_as_resolved": "0.95 eV"}}}, "known_limit": "Our DFT code often warns that a k-mesh, which is shifted off Γ, lacks the crystal's symmetry. For 107 bulk crystals with that warning, the HSE06 gaps were within 0.1 eV of VASP's. Its effect on the slabs is untested.", "warnings": ["Nothing tests how far the two crystals would react in time, or whether this interface could be grown. Other faces, endings or oxygen contents can give very different values."], "substrate": {"formula": "TiS2", "space_group": "P-3m1", "lattice_lengths_A": [3.412, 3.412, 5.724], "face": "(0001)", "cells_in_the_ending": 1, "outer_planes_before_relaxing": "S, Ti at 1.4 Å, S at 2.8 Å", "on_the_relaxed_bare_face": "each element's outermost atom lies at a depth of 0.0 Å for S and 1.4 Å for Ti", "hse06_gap_eV": 0.61, "r2scan_rvv10_gap_without_spin_orbit_coupling_eV": 0.12, "spin_orbit_coupling_included": false, "bare_ionisation_energy_eV": 6.28, "bare_electron_affinity_eV": 5.67}, "film": {"formula": "CdS", "space_group": "F-43m", "lattice_lengths_A": [5.862, 5.862, 5.862], "face": "(110)", "cells_in_the_ending": 1, "outer_planes_before_relaxing": "CdS, CdS at 2.1 Å", "on_the_relaxed_bare_face": "each element's outermost atom lies at a depth of 0.0 Å for S and 0.6 Å for Cd", "note": "The lattice lengths are the unstrained crystal's, and the bare levels the strained film's.", "hse06_gap_eV": 2.11, "r2scan_rvv10_gap_without_spin_orbit_coupling_eV": 1.5, "spin_orbit_coupling_included": true, "bare_ionisation_energy_eV": 6.68, "bare_electron_affinity_eV": 4.57}, "fit": "4 cells of CdS(110) on 10 of TiS₂(0001), with [001] along [1-100], in 100.8 Å² and 208 atoms; the film is strained by +2.9% and +0.8% in the plane and −1.8% along its normal", "values": {"valence_offset_eV": -0.41, "conduction_offset_eV": 1.09, "work_of_separation_J_per_m2": 0.27, "shortest_distance_across_A": 2.96, "interface_dipole_eV": -0.01, "alignment": "straddling (type I), with the lower conduction edge in TiS₂ and the higher valence edge in TiS₂"}, "standard_errors": {}, "definitions": {"valence_offset_eV": "The film's valence edge less the substrate's.", "conduction_offset_eV": "The film's conduction edge less the substrate's.", "work_of_separation_J_per_m2": "The energy to part the interface into two relaxed slabs, with the film still strained.", "shortest_distance_across_A": "The shortest distance between an atom of the substrate and one of the film.", "interface_dipole_eV": "How far joining raises the film's levels against the substrate's, from where a common vacuum level puts them."}, "search": ["the learned potential PET-MAD, with D3's dispersion, relaxed 32 placings, and has a work of separation of 0.33 J/m² for this one", "TiS₂ ends, before relaxing and in one cell of its face, in S, Ti at 1.4 Å, S at 2.8 Å", "CdS ends, before relaxing and in one cell of its face, in CdS, CdS at 2.1 Å"], "other_endings": [], "bonding": "shortest distance across 2.96 Å (Cd–S, the film's atom first); contacts within 1.17 times their covalent radii and 0.7 Å of both atoms' shortest: none", "structure": {"cell_A": [[0.0, 5.91, 0.0], [-17.061, 0.0, 0.0], [0.0, 0.0, 57.6]], "symbols": "S Ti S S Ti S S Ti S S Ti S S Ti S S Ti S S Ti S S Ti S S Ti S S Ti S S Ti S S Ti S S Ti S S Ti S S Ti S S Ti S S Ti S S Ti S S Ti S S Ti S S Ti S S Ti S S Ti S S Ti S S Ti S S Ti S S Ti S S Ti S S Ti S S Ti S S Ti S S Ti S S Ti S S Ti S S Ti S S Ti S S Ti S S Ti S S Ti S S Ti S Cd S Cd S Cd S Cd S Cd S Cd S Cd S Cd S Cd S Cd S Cd S Cd S Cd S Cd S Cd S Cd S Cd S Cd S Cd S Cd S Cd S Cd S Cd S Cd S Cd S Cd S Cd S Cd S Cd S Cd S Cd S Cd S Cd S Cd S Cd S Cd S Cd S Cd S Cd S Cd S Cd S Cd S Cd S Cd S", "substrate_atoms": 120, "positions_from_the_learned_potential_A": [[-11.94, 0.98, 7.2], [-13.65, 5.9, 8.61], [-13.65, 1.97, 10.01], [-11.94, 0.98, 12.92], [-13.65, 0.0, 14.33], [-13.65, 1.97, 15.74], [-11.94, 0.98, 18.65], [-13.65, 0.0, 20.05], [-13.65, 1.97, 21.46], [-11.94, 1.0, 24.33], [-13.66, 0.02, 25.72], [-13.66, 1.98, 27.15], [-13.65, 3.93, 7.2], [-15.36, 2.94, 8.61], [-15.36, 4.92, 10.01], [-13.65, 3.94, 12.92], [-15.35, 2.96, 14.33], [-15.35, 4.93, 15.74], [-13.65, 3.94, 18.65], [-15.35, 2.96, 20.05], [-15.35, 4.93, 21.46], [-13.65, 3.95, 24.33], [-15.35, 2.97, 25.73], [-15.35, 4.95, 27.14], [-8.53, 0.98, 7.2], [-10.24, 5.9, 8.61], [-10.24, 1.97, 10.01], [-8.53, 0.98, 12.92], [-10.24, 0.0, 14.33], [-10.24, 1.97, 15.74], [-8.53, 0.98, 18.65], [-10.24, 0.0, 20.05], [-10.24, 1.97, 21.46], [-8.52, 0.96, 24.39], [-10.27, 0.01, 25.77], [-10.26, 1.97, 27.16], [-10.24, 3.93, 7.2], [-11.95, 2.94, 8.61], [-11.94, 4.92, 10.01], [-10.24, 3.94, 12.92], [-11.94, 2.96, 14.33], [-11.94, 4.93, 15.74], [-10.24, 3.94, 18.65], [-11.94, 2.96, 20.05], [-11.94, 4.93, 21.46], [-10.22, 3.95, 24.37], [-11.95, 2.96, 25.74], [-11.98, 4.94, 27.17], [-5.12, 0.98, 7.2], [-6.83, 5.9, 8.61], [-6.83, 1.97, 10.01], [-5.12, 0.98, 12.92], [-6.82, 0.0, 14.33], [-6.82, 1.97, 15.74], [-5.12, 0.98, 18.65], [-6.82, 0.0, 20.05], [-6.82, 1.97, 21.46], [-5.13, 0.95, 24.4], [-6.84, 5.91, 25.83], [-6.83, 1.96, 27.19], [-6.83, 3.93, 7.2], [-8.54, 2.94, 8.61], [-8.53, 4.92, 10.01], [-6.82, 3.94, 12.92], [-8.53, 2.96, 14.33], [-8.53, 4.93, 15.74], [-6.82, 3.94, 18.65], [-8.53, 2.96, 20.05], [-8.53, 4.93, 21.46], [-6.82, 3.95, 24.42], [-8.54, 2.92, 25.79], [-8.58, 4.93, 27.25], [-1.71, 0.98, 7.2], [-3.42, 5.9, 8.61], [-3.41, 1.97, 10.01], [-1.71, 0.98, 12.92], [-3.41, 0.0, 14.33], [-3.41, 1.97, 15.74], [-1.71, 0.98, 18.65], [-3.41, 0.0, 20.05], [-3.41, 1.97, 21.46], [-1.72, 0.98, 24.35], [-3.38, 5.91, 25.79], [-3.39, 1.96, 27.17], [-3.41, 3.93, 7.2], [-5.12, 2.94, 8.61], [-5.12, 4.92, 10.01], [-3.41, 3.94, 12.92], [-5.12, 2.96, 14.33], [-5.12, 4.93, 15.74], [-3.41, 3.94, 18.65], [-5.12, 2.96, 20.05], [-5.12, 4.93, 21.46], [-3.43, 3.95, 24.39], [-5.11, 2.91, 25.8], [-5.1, 4.92, 27.26], [-15.36, 0.98, 7.2], [-0.0, 5.9, 8.61], [-0.0, 1.97, 10.01], [-15.35, 0.98, 12.92], [0.0, 0.0, 14.33], [-0.0, 1.97, 15.74], [-15.35, 0.98, 18.65], [0.0, 0.0, 20.05], [-0.0, 1.97, 21.46], [-15.36, 1.0, 24.32], [-17.04, 0.02, 25.73], [-17.05, 1.97, 27.15], [-0.0, 3.93, 7.2], [-1.71, 2.94, 8.61], [-1.71, 4.92, 10.01], [-17.06, 3.94, 12.92], [-1.71, 2.96, 14.33], [-1.71, 4.93, 15.74], [-17.06, 3.94, 18.65], [-1.71, 2.96, 20.05], [-1.71, 4.93, 21.46], [-0.01, 3.95, 24.34], [-1.69, 2.95, 25.76], [-1.66, 4.93, 27.19], [-9.13, 4.18, 49.79], [-11.26, 3.09, 50.4], [-11.26, 1.63, 48.36], [-9.13, 0.22, 48.22], [-9.13, 4.58, 46.17], [-11.26, 3.16, 46.26], [-11.27, 1.67, 44.2], [-9.13, 0.25, 44.2], [-9.13, 4.62, 42.16], [-11.27, 3.2, 42.16], [-11.27, 1.67, 40.13], [-9.13, 0.25, 40.13], [-9.13, 4.62, 38.09], [-11.27, 3.2, 38.09], [-11.27, 1.67, 36.05], [-9.13, 0.25, 36.05], [-9.13, 4.63, 34.0], [-11.26, 3.2, 34.04], [-11.22, 1.68, 31.95], [-9.12, 0.23, 31.95], [-9.13, 4.39, 30.1], [-11.27, 3.16, 29.96], [-13.39, 4.18, 49.79], [-15.52, 3.09, 50.4], [-15.53, 1.63, 48.36], [-13.39, 0.22, 48.22], [-13.4, 4.58, 46.17], [-15.53, 3.16, 46.26], [-15.53, 1.67, 44.2], [-13.4, 0.25, 44.2], [-13.4, 4.62, 42.16], [-15.53, 3.2, 42.16], [-15.53, 1.67, 40.13], [-13.4, 0.25, 40.13], [-13.4, 4.62, 38.09], [-15.53, 3.2, 38.09], [-15.53, 1.67, 36.05], [-13.4, 0.25, 36.05], [-13.39, 4.62, 34.03], [-15.53, 3.21, 34.04], [-15.54, 1.68, 31.95], [-13.39, 0.29, 32.03], [-13.39, 4.33, 30.36], [-15.52, 3.16, 29.96], [-0.6, 4.18, 49.79], [-2.73, 3.09, 50.4], [-2.73, 1.63, 48.36], [-0.6, 0.22, 48.22], [-0.6, 4.58, 46.17], [-2.73, 3.16, 46.26], [-2.74, 1.67, 44.2], [-0.6, 0.25, 44.2], [-0.6, 4.62, 42.16], [-2.74, 3.2, 42.16], [-2.74, 1.67, 40.13], [-0.6, 0.25, 40.13], [-0.6, 4.62, 38.09], [-2.74, 3.2, 38.09], [-2.74, 1.67, 36.05], [-0.6, 0.25, 36.05], [-0.6, 4.62, 34.02], [-2.74, 3.2, 34.04], [-2.78, 1.68, 31.96], [-0.62, 0.28, 32.01], [-0.6, 4.34, 30.29], [-2.73, 3.17, 29.99], [-4.86, 4.18, 49.79], [-6.99, 3.09, 50.4], [-7.0, 1.63, 48.36], [-4.86, 0.22, 48.22], [-4.87, 4.58, 46.17], [-7.0, 3.16, 46.26], [-7.0, 1.67, 44.2], [-4.87, 0.25, 44.2], [-4.87, 4.62, 42.16], [-7.0, 3.2, 42.16], [-7.0, 1.67, 40.13], [-4.87, 0.25, 40.13], [-4.87, 4.62, 38.09], [-7.0, 3.2, 38.09], [-7.0, 1.67, 36.05], [-4.87, 0.25, 36.05], [-4.87, 4.63, 34.0], [-7.0, 3.2, 34.05], [-6.99, 1.66, 31.98], [-4.87, 0.22, 31.95], [-4.87, 4.42, 30.06], [-6.99, 3.16, 30.0]], "relaxed_positions_A": [[-11.94, 0.98, 7.2], [-13.65, 5.9, 8.61], [-13.65, 1.97, 10.01], [-11.94, 0.98, 12.92], [-13.65, 0.0, 14.33], [-13.65, 1.97, 15.74], [-11.94, 0.98, 18.65], [-13.65, 0.0, 20.05], [-13.65, 1.97, 21.46], [-11.93, 0.99, 24.34], [-13.65, 0.02, 25.73], [-13.65, 1.98, 27.14], [-13.65, 3.93, 7.2], [-15.36, 2.94, 8.61], [-15.36, 4.92, 10.01], [-13.65, 3.94, 12.92], [-15.35, 2.96, 14.33], [-15.35, 4.93, 15.74], [-13.65, 3.94, 18.65], [-15.35, 2.96, 20.05], [-15.35, 4.93, 21.46], [-13.64, 3.95, 24.33], [-15.36, 2.97, 25.72], [-15.35, 4.94, 27.13], [-8.53, 0.98, 7.2], [-10.24, 5.9, 8.61], [-10.24, 1.97, 10.01], [-8.53, 0.98, 12.92], [-10.24, 0.0, 14.33], [-10.24, 1.97, 15.74], [-8.53, 0.98, 18.65], [-10.24, 0.0, 20.05], [-10.24, 1.97, 21.46], [-8.52, 0.96, 24.39], [-10.25, 0.01, 25.77], [-10.26, 1.97, 27.15], [-10.24, 3.93, 7.2], [-11.95, 2.94, 8.61], [-11.94, 4.92, 10.01], [-10.24, 3.94, 12.92], [-11.94, 2.96, 14.33], [-11.94, 4.93, 15.74], [-10.24, 3.94, 18.65], [-11.94, 2.96, 20.05], [-11.94, 4.93, 21.46], [-10.21, 3.95, 24.37], [-11.94, 2.96, 25.73], [-11.97, 4.93, 27.15], [-5.12, 0.98, 7.2], [-6.83, 5.9, 8.61], [-6.83, 1.97, 10.01], [-5.12, 0.98, 12.92], [-6.82, 0.0, 14.33], [-6.82, 1.97, 15.74], [-5.12, 0.98, 18.65], [-6.82, 0.0, 20.05], [-6.82, 1.97, 21.46], [-5.13, 0.96, 24.41], [-6.83, 5.9, 25.84], [-6.83, 1.97, 27.19], [-6.83, 3.93, 7.2], [-8.54, 2.94, 8.61], [-8.53, 4.92, 10.01], [-6.82, 3.94, 12.92], [-8.53, 2.96, 14.33], [-8.53, 4.93, 15.74], [-6.82, 3.94, 18.65], [-8.53, 2.96, 20.05], [-8.53, 4.93, 21.46], [-6.82, 3.95, 24.41], [-8.53, 2.92, 25.78], [-8.57, 4.92, 27.24], [-1.71, 0.98, 7.2], [-3.42, 5.9, 8.61], [-3.41, 1.97, 10.01], [-1.71, 0.98, 12.92], [-3.41, 0.0, 14.33], [-3.41, 1.97, 15.74], [-1.71, 0.98, 18.65], [-3.41, 0.0, 20.05], [-3.41, 1.97, 21.46], [-1.72, 0.98, 24.36], [-3.4, 5.91, 25.8], [-3.39, 1.97, 27.17], [-3.41, 3.93, 7.2], [-5.12, 2.94, 8.61], [-5.12, 4.92, 10.01], [-3.41, 3.94, 12.92], [-5.12, 2.96, 14.33], [-5.12, 4.93, 15.74], [-3.41, 3.94, 18.65], [-5.12, 2.96, 20.05], [-5.12, 4.93, 21.46], [-3.44, 3.95, 24.39], [-5.12, 2.91, 25.8], [-5.1, 4.92, 27.26], [-15.36, 0.98, 7.2], [-0.0, 5.9, 8.61], [-0.0, 1.97, 10.01], [-15.35, 0.98, 12.92], [0.0, 0.0, 14.33], [0.0, 1.97, 15.74], [-15.35, 0.98, 18.65], [0.0, 0.0, 20.05], [0.0, 1.97, 21.46], [-15.36, 1.0, 24.32], [-17.06, 0.02, 25.74], [-17.05, 1.98, 27.14], [-0.0, 3.93, 7.2], [-1.71, 2.94, 8.61], [-1.71, 4.92, 10.01], [-17.06, 3.94, 12.92], [-1.71, 2.96, 14.33], [-1.71, 4.93, 15.74], [-17.06, 3.94, 18.65], [-1.71, 2.96, 20.05], [-1.71, 4.93, 21.46], [-0.01, 3.95, 24.34], [-1.71, 2.95, 25.74], [-1.67, 4.93, 27.18], [-9.12, 4.19, 49.81], [-11.25, 3.1, 50.42], [-11.26, 1.64, 48.37], [-9.12, 0.23, 48.24], [-9.13, 4.6, 46.19], [-11.26, 3.18, 46.28], [-11.26, 1.68, 44.21], [-9.13, 0.26, 44.21], [-9.13, 4.64, 42.18], [-11.26, 3.22, 42.18], [-11.26, 1.68, 40.14], [-9.13, 0.26, 40.14], [-9.13, 4.64, 38.1], [-11.26, 3.22, 38.1], [-11.26, 1.68, 36.07], [-9.13, 0.26, 36.07], [-9.13, 4.64, 34.04], [-11.26, 3.21, 34.04], [-11.23, 1.68, 31.98], [-9.12, 0.25, 31.98], [-9.14, 4.37, 30.2], [-11.28, 3.15, 29.96], [-13.39, 4.19, 49.81], [-15.52, 3.1, 50.42], [-15.52, 1.64, 48.37], [-13.39, 0.23, 48.24], [-13.39, 4.6, 46.19], [-15.52, 3.18, 46.28], [-15.53, 1.68, 44.21], [-13.4, 0.26, 44.21], [-13.4, 4.64, 42.18], [-15.53, 3.22, 42.18], [-15.53, 1.68, 40.14], [-13.4, 0.26, 40.14], [-13.4, 4.64, 38.1], [-15.53, 3.22, 38.1], [-15.53, 1.68, 36.07], [-13.4, 0.26, 36.07], [-13.39, 4.63, 34.06], [-15.53, 3.22, 34.04], [-15.54, 1.68, 31.99], [-13.39, 0.29, 32.03], [-13.41, 4.32, 30.38], [-15.52, 3.14, 29.94], [-0.59, 4.19, 49.81], [-2.72, 3.1, 50.42], [-2.73, 1.64, 48.37], [-0.59, 0.23, 48.24], [-0.6, 4.6, 46.19], [-2.73, 3.18, 46.28], [-2.73, 1.68, 44.21], [-0.6, 0.26, 44.21], [-0.6, 4.64, 42.18], [-2.73, 3.22, 42.18], [-2.73, 1.68, 40.14], [-0.6, 0.26, 40.14], [-0.6, 4.64, 38.1], [-2.73, 3.22, 38.1], [-2.73, 1.68, 36.07], [-0.6, 0.26, 36.07], [-0.6, 4.63, 34.06], [-2.74, 3.21, 34.04], [-2.76, 1.67, 31.99], [-0.61, 0.28, 32.01], [-0.58, 4.33, 30.34], [-2.72, 3.16, 29.97], [-4.86, 4.19, 49.81], [-6.99, 3.1, 50.42], [-6.99, 1.64, 48.37], [-4.86, 0.23, 48.24], [-4.86, 4.6, 46.19], [-6.99, 3.18, 46.28], [-7.0, 1.68, 44.21], [-4.87, 0.26, 44.21], [-4.87, 4.64, 42.18], [-7.0, 3.22, 42.18], [-7.0, 1.68, 40.14], [-4.87, 0.26, 40.14], [-4.87, 4.64, 38.1], [-7.0, 3.22, 38.1], [-7.0, 1.68, 36.07], [-4.87, 0.26, 36.07], [-4.87, 4.63, 34.04], [-7.0, 3.21, 34.04], [-6.99, 1.66, 32.01], [-4.87, 0.24, 31.97], [-4.86, 4.4, 30.16], [-7.0, 3.15, 29.99]], "largest_force_eV_per_A": 0.053}, "run_times": ["structure search with the learned potential PET-MAD and D3 (208 atoms): 220 s on 16 vCPUs (AMD EPYC).", "r²SCAN+rVV10 potentials and edges of a bulk crystal in our DFT code, 2 runs (2 to 3 atoms): 9 to 13 s each on 16 vCPUs (Intel Xeon).", "HSE06 band edges of a bulk crystal in our DFT code, 2 runs (2 to 3 atoms): 7 to 12 s each on 16 vCPUs (Intel Xeon).", "r²SCAN+rVV10 relaxation of a slab in our DFT code, 3 runs (88 to 208 atoms): 47 to 547 s each on 16 vCPUs (AMD EPYC).", "r²SCAN+rVV10 single point of a slab in our DFT code, 3 runs (88 to 208 atoms): 39 to 392 s each on 16 vCPUs (AMD EPYC, Intel Xeon)."]}